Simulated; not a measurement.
{"material": "amorphous Si₃₅Al₂₃Sc₂₃Y₁₉ oxynitride with 7% N", "family": "silicate, aluminate and oxynitride glasses", "design": {"Al": 23, "Mg": 0, "Sr": 0, "La": 0, "Y": 19, "Sc": 23, "Ta": 0, "Ti": 0, "nitrogen": 7}, "nominal_atomic_percent": {"Si": 13.37, "Al": 8.78, "Sc": 8.78, "Y": 7.26, "O": 57.48, "N": 4.33}, "method": "One small cell of this glass, which a learned potential quenched from the melt. r²SCAN in the DFT code relaxed the atoms without spin, in a cell whose volume the potential had set, and HSE06 was run on the result. A gap lies between a cell's highest filled and lowest empty levels at Γ, so tail and defect states count. The formation energy is from the elements' crystals and O₂ and N₂ molecules, with no correction. The quench is many orders of magnitude faster than any real melt's, and the glass has no hydrogen or pores, so a deposited film may be denser or lighter. This composition may crystallise, unmix or lose nitrogen when it is really melted.", "check_against_measurements": "None of these values has been checked against measurements.", "atoms_in_the_cell": {"Al": 7, "N": 3, "O": 46, "Sc": 6, "Si": 11, "Y": 6}, "shows_crystalline_order": false, "formation_energy_ev_per_atom": -3.161, "r2scan_gap_ev": 3.659, "hse06_gap_ev": 4.864, "relaxation": {"converged": true, "steps": 20, "energy_change_ev": -0.159, "largest_force_left_ev_per_angstrom": 0.02}, "structure_from_the_learned_potential": {"cubic_cell_side_angstrom": 10.031, "positions_angstrom": {"Al": [[8.013, 3.938, 9.376], [7.939, 3.17, 2.474], [1.931, 6.663, 7.412], [6.383, 1.275, 8.547], [2.451, 9.533, 1.804], [0.454, 9.43, 7.785], [3.272, 0.161, 9.183]], "N": [[6.148, 4.567, 9.052], [7.736, 0.917, 4.868], [1.947, 6.171, 9.176]], "O": [[2.843, 1.07, 5.209], [2.843, 9.125, 3.496], [0.587, 4.323, 4.148], [6.617, 1.992, 2.558], [6.224, 1.992, 6.91], [7.727, 7.741, 0.557], [2.513, 3.163, 2.948], [2.055, 7.96, 1.096], [1.202, 5.065, 1.643], [4.571, 0.541, 8.059], [8.424, 8.13, 5.468], [6.635, 6.716, 7.648], [8.025, 2.356, 8.6], [0.177, 9.769, 4.559], [6.934, 9.605, 8.814], [4.921, 0.903, 3.776], [6.611, 6.065, 2.467], [9.382, 8.353, 8.812], [9.529, 7.244, 2.924], [6.09, 6.281, 4.822], [3.485, 6.812, 6.632], [3.534, 8.414, 8.994], [0.625, 5.595, 6.529], [0.509, 2.428, 0.125], [2.521, 5.953, 3.788], [0.984, 8.046, 6.788], [5.151, 4.481, 6.538], [7.852, 4.167, 1.067], [2.591, 4.0, 5.857], [3.654, 3.234, 8.568], [1.675, 0.329, 8.535], [7.656, 4.131, 3.93], [4.463, 6.675, 0.517], [4.99, 4.175, 3.655], [4.115, 3.892, 0.888], [7.84, 4.619, 6.888], [4.667, 9.039, 5.481], [1.042, 0.502, 2.002], [9.22, 0.29, 6.91], [8.901, 0.215, 0.536], [9.016, 5.452, 9.105], [5.678, 2.084, 9.951], [3.505, 0.523, 0.876], [0.173, 2.833, 6.075], [9.353, 2.15, 2.434], [6.825, 9.263, 2.985]], "Sc": [[6.358, 6.171, 0.518], [4.499, 2.591, 2.389], [8.799, 6.49, 7.379], [4.05, 5.554, 5.206], [8.168, 2.389, 6.543], [7.605, 7.571, 3.551]], "Si": [[9.96, 1.326, 1.125], [3.798, 9.959, 4.54], [1.807, 4.657, 3.078], [8.166, 9.059, 9.718], [6.637, 0.705, 3.6], [0.983, 4.189, 5.76], [8.8, 9.755, 5.425], [4.942, 3.458, 9.572], [6.356, 5.069, 3.759], [3.039, 7.199, 9.998], [6.347, 5.079, 7.416]], "Y": [[5.098, 8.376, 7.402], [0.937, 1.731, 4.062], [0.974, 7.713, 4.42], [1.992, 3.951, 9.916], [9.999, 6.714, 0.752], [4.116, 2.374, 6.601]]}}, "structure_relaxed_by_dft": {"cubic_cell_side_angstrom": 10.031, "positions_angstrom": {"Al": [[8.001, 3.903, 9.434], [7.997, 3.335, 2.543], [1.853, 6.598, 7.428], [6.364, 1.207, 8.609], [2.43, 9.535, 1.752], [0.351, 9.373, 7.787], [3.221, 0.091, 9.092]], "N": [[6.182, 4.53, 9.068], [7.76, 0.985, 4.833], [1.977, 6.096, 9.188]], "O": [[2.893, 1.108, 5.137], [2.864, 9.158, 3.446], [0.598, 4.208, 4.173], [6.655, 2.179, 2.6], [6.234, 1.978, 6.984], [7.793, 7.726, 0.739], [2.542, 3.188, 2.89], [2.102, 7.946, 1.033], [1.146, 5.023, 1.66], [4.578, 0.482, 8.039], [8.385, 8.177, 5.144], [6.658, 6.673, 7.644], [8.038, 2.315, 8.681], [0.24, 9.819, 4.662], [6.922, 9.552, 8.927], [4.968, 0.93, 3.687], [6.563, 6.225, 2.565], [9.381, 8.357, 8.95], [9.748, 7.363, 2.797], [5.891, 6.258, 4.982], [3.327, 6.849, 6.528], [3.478, 8.343, 8.86], [0.594, 5.459, 6.595], [0.496, 2.412, 0.13], [2.465, 5.923, 3.817], [0.767, 7.905, 6.835], [5.064, 4.445, 6.634], [7.834, 4.303, 1.112], [2.579, 3.919, 5.881], [3.671, 3.16, 8.642], [1.643, 0.261, 8.403], [7.691, 4.338, 3.948], [4.517, 6.699, 0.453], [5.025, 4.232, 3.679], [4.218, 3.953, 0.913], [7.8, 4.559, 6.867], [4.685, 9.098, 5.425], [1.016, 0.503, 2.026], [9.068, 0.169, 6.921], [8.858, 0.25, 0.612], [9.017, 5.406, 9.092], [5.691, 2.05, 10.007], [3.416, 0.483, 0.755], [0.171, 2.739, 6.109], [9.362, 2.232, 2.448], [6.939, 9.467, 2.776]], "Sc": [[6.372, 6.111, 0.587], [4.579, 2.714, 2.443], [8.785, 6.354, 7.382], [3.986, 5.494, 5.246], [8.167, 2.337, 6.636], [7.796, 7.778, 3.147]], "Si": [[9.936, 1.353, 1.164], [3.845, 10.009, 4.461], [1.776, 4.642, 3.089], [8.154, 9.047, 9.844], [6.695, 0.821, 3.536], [0.976, 4.093, 5.797], [8.765, 9.765, 5.362], [4.981, 3.425, 9.597], [6.34, 5.214, 3.848], [3.078, 7.176, 9.941], [6.321, 5.043, 7.429]], "Y": [[5.073, 8.314, 7.308], [0.966, 1.742, 4.059], [1.053, 7.789, 4.418], [2.044, 3.87, 9.999], [0.079, 6.714, 0.678], [4.124, 2.322, 6.661]]}}, "run_times": ["a learned potential's quench at 7 K/ps in LAMMPS, 4 melts to a run, 4 runs (398 atoms): 4,810 to 4,931 s each on 4 vCPUs (AMD EPYC).", "a learned potential's quench of 6 small cells in LAMMPS (81 atoms): 224 s on 4 vCPUs (AMD EPYC).", "r²SCAN relaxation, 6 runs (79 to 81 atoms): 22 to 122 s each on 16 vCPUs (AMD EPYC, Intel Xeon).", "r²SCAN single point, 6 runs (79 to 81 atoms): 7 to 13 s each on 16 vCPUs (AMD EPYC, Intel Xeon).", "HSE06 single point, 6 runs (79 to 81 atoms): 15 to 28 s each on 16 vCPUs (AMD EPYC, Intel Xeon)."]}